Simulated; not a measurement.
{"material": "amorphous Sb₂₃As₉Se₆₈", "family": "chalcogenide glasses", "design": {"Ge": 0, "As": 9, "Sb": 23, "Si": 0, "Ga": 0, "chalcogens": {"Se": 100}}, "nominal_atomic_percent": {"Sb": 23, "As": 9, "Se": 68.0}, "method": "One small cell of this glass. Two learned potentials were used, both NEPs fitted to r²SCAN-D3. The second is the first, fitted further with 1,739 structures of Sb with S, Se or Te. The second quenched this cell from the melt, at the density of its own larger glasses. The first's quench, which is also among the runs, only gave the glass's own record its density. r²SCAN-D3 in the DFT code relaxed the atoms without spin, with the volume held, and HSE06 was run on the result. A gap lies between a cell's highest filled and lowest empty levels at Γ. The gap without tail states leaves about four orbitals per hundred atoms out of each band. The formation energy is from the elements' crystals, with no correction. The quench is many orders of magnitude faster than any real melt's, and the glass has no hydrogen or pores, so a deposited film may be denser or lighter. This composition may crystallise or unmix when it is really melted. The potentials' structures are approximate, which can leave the gaps a little too narrow, and the second's haven't been compared with measurements. No glass with Sb and without Ge was compared with measurements.", "check_against_measurements": "None of these values has been checked against measurements.", "atoms_in_the_cell": {"As": 7, "Sb": 19, "Se": 55}, "shows_crystalline_order": false, "formation_energy_ev_per_atom": -0.097, "r2scan_gap_ev": null, "r2scan_gap_without_tail_states_ev": 1.461, "hse06_gap_ev": null, "hse06_gap_without_tail_states_ev": 1.901, "relaxation": {"converged": true, "largest_force_left_ev_per_angstrom": 0.042}, "structure_from_the_learned_potential": {"cubic_cell_side_angstrom": 13.479, "positions_angstrom": {"As": [[6.247, 2.705, 4.339], [13.308, 4.194, 12.896], [0.798, 1.081, 10.958], [2.11, 9.611, 0.531], [5.9, 9.993, 8.247], [9.987, 9.16, 8.472], [10.297, 11.357, 1.129]], "Sb": [[8.36, 13.251, 9.895], [7.379, 7.363, 0.938], [3.563, 4.45, 8.022], [10.335, 8.501, 12.392], [7.609, 6.415, 5.307], [1.167, 12.843, 1.533], [10.535, 0.847, 6.858], [4.3, 3.628, 11.558], [13.15, 9.793, 5.791], [9.306, 4.263, 2.373], [8.264, 1.117, 0.452], [5.097, 10.743, 11.798], [13.354, 10.475, 10.212], [2.561, 7.02, 10.809], [3.304, 0.55, 5.248], [2.908, 11.999, 8.235], [10.7, 5.018, 10.454], [0.084, 2.645, 6.843], [6.834, 6.474, 9.539]], "Se": [[9.314, 11.018, 6.99], [0.014, 1.063, 3.149], [8.498, 2.06, 3.706], [8.776, 6.555, 7.681], [2.082, 4.042, 10.193], [12.179, 6.969, 11.387], [1.039, 2.082, 13.201], [7.284, 1.456, 11.538], [6.753, 4.125, 6.257], [1.347, 7.855, 5.145], [11.255, 3.035, 5.659], [9.958, 7.218, 1.197], [3.699, 7.033, 8.463], [5.014, 7.537, 5.641], [11.278, 9.369, 4.001], [8.361, 1.588, 8.039], [2.901, 1.127, 7.798], [12.052, 1.781, 8.794], [13.353, 12.524, 11.864], [12.991, 4.66, 1.798], [12.117, 8.295, 7.681], [0.357, 0.004, 5.164], [7.073, 12.399, 1.163], [7.655, 11.12, 12.774], [6.842, 5.158, 2.22], [4.775, 6.232, 11.969], [3.665, 13.394, 2.501], [7.224, 9.091, 10.049], [5.01, 8.727, 3.653], [0.268, 12.028, 8.179], [5.655, 3.492, 9.346], [5.96, 12.262, 9.08], [13.199, 6.981, 1.572], [11.177, 11.645, 3.404], [4.49, 1.987, 1.708], [3.28, 11.39, 5.743], [10.064, 5.698, 4.372], [3.264, 0.461, 10.788], [2.016, 7.23, 1.048], [0.297, 5.231, 7.538], [10.632, 0.073, 0.17], [12.08, 10.054, 0.148], [2.913, 3.241, 4.803], [8.422, 5.74, 11.503], [5.893, 0.649, 5.491], [7.277, 10.184, 6.227], [10.722, 10.78, 10.158], [4.492, 9.685, 0.65], [2.871, 9.72, 10.662], [11.119, 3.336, 12.417], [7.285, 9.012, 2.995], [1.595, 10.551, 2.72], [13.423, 6.017, 5.323], [3.858, 12.862, 12.777], [2.864, 3.486, 2.497]]}}, "structure_relaxed_by_dft": {"cubic_cell_side_angstrom": 13.479, "positions_angstrom": {"As": [[5.982, 2.724, 4.511], [13.05, 4.256, 12.633], [0.771, 0.852, 11.132], [2.034, 9.408, 0.392], [6.242, 10.478, 7.91], [10.273, 9.397, 8.712], [10.137, 11.093, 1.419]], "Sb": [[8.581, 0.032, 9.782], [7.256, 7.195, 1.041], [3.528, 4.359, 7.948], [10.146, 8.514, 12.502], [7.515, 6.351, 5.243], [1.499, 13.042, 1.211], [10.274, 1.201, 6.378], [4.308, 3.96, 11.633], [13.225, 9.887, 5.909], [9.112, 3.859, 2.393], [8.239, 0.918, 0.597], [5.143, 10.54, 11.739], [13.45, 10.251, 10.467], [2.412, 7.086, 10.495], [3.099, 0.433, 5.252], [2.832, 12.121, 8.488], [10.401, 5.152, 10.242], [0.213, 2.516, 6.512], [6.872, 6.76, 9.102]], "Se": [[9.833, 11.415, 7.408], [13.314, 0.806, 2.885], [8.216, 1.857, 3.955], [8.896, 6.677, 7.446], [2.114, 4.015, 10.204], [11.916, 7.062, 11.25], [0.771, 2.214, 13.176], [7.475, 1.494, 11.636], [6.425, 4.274, 6.369], [1.435, 7.991, 5.231], [11.437, 3.062, 4.684], [9.78, 6.879, 1.196], [3.455, 6.971, 8.169], [5.306, 7.724, 5.607], [11.187, 9.183, 4.427], [8.339, 1.927, 7.957], [2.445, 1.33, 7.699], [11.981, 1.794, 8.282], [0.054, 12.374, 12.293], [13.082, 4.571, 1.579], [12.597, 8.564, 8.07], [0.49, 13.154, 4.788], [7.009, 12.212, 1.322], [7.544, 10.896, 12.943], [6.707, 4.88, 2.205], [4.606, 6.588, 11.827], [3.833, 13.039, 2.762], [7.429, 9.316, 9.686], [5.751, 9.533, 4.091], [0.251, 12.129, 8.693], [5.611, 3.624, 9.442], [6.166, 12.519, 9.196], [13.254, 6.874, 1.824], [10.879, 11.428, 3.723], [4.791, 1.533, 1.852], [3.21, 11.327, 6.042], [10.166, 5.071, 4.459], [3.271, 0.715, 11.073], [2.116, 7.266, 1.486], [0.227, 5.018, 7.397], [10.585, 13.304, 0.487], [11.952, 9.794, 0.428], [2.909, 3.129, 4.535], [8.156, 5.961, 11.257], [5.634, 0.772, 5.844], [7.928, 10.774, 6.178], [10.75, 10.799, 10.583], [4.406, 9.613, 0.656], [2.755, 9.718, 10.215], [10.861, 3.405, 12.161], [7.726, 8.842, 3.05], [1.285, 10.703, 2.323], [0.096, 6.095, 5.222], [3.943, 12.675, 12.713], [3.009, 3.013, 2.194]]}}, "notes_on_the_results": {"why_null": "Values of r2scan_gap_ev and hse06_gap_ev that aren't known to be sound are left out."}, "run_times": ["the first learned potential's quench at 0.5 K/ps in LAMMPS, 4 melts to a run, 4 runs (400 atoms): 4,205 to 4,381 s each on 4 vCPUs (Intel Xeon).", "the second learned potential's quench at 0.5 K/ps in LAMMPS, 16 melts to a run: 7,398 s on 16 vCPUs (AMD EPYC).", "the second learned potential's quench of small cells in LAMMPS, 6 cells to a run: 102 s on 8 vCPUs (Intel Xeon).", "r²SCAN-D3 relaxation of the atoms in the DFT code, 6 cells to a run: 326 s on 16 vCPUs (AMD EPYC).", "HSE06 single point, 6 cells to a run: 255 s on 16 vCPUs (Intel Xeon).", "r²SCAN-D3 single point, 6 cells to a run: 75 s on 16 vCPUs (Intel Xeon)."]}